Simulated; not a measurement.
{"formula": "CoAt2", "space_group": "I-42d", "property": "magnetic ground state among collinear orders", "method": {"name": "r²SCAN+rVV10", "program": "dft", "known_error": "On insulators without a U in our tests, it told rightly whether a magnet has a net moment or is an antiferromagnet in 124 of 135, missed measured ordered moments by 0.4 μB on average, and gave an order to 9 of 22 that really have none."}, "notes": ["The moments are spins alone, and a site's is that within a sphere whose radius is about 0.4 of its atom's shortest bond.", "The values with spin–orbit coupling rest on a further run, with no atom moved and the spins started along c. All the others leave it out.", "Nearly all the compounds of At from which the hull is built are copies of like elements' compounds, so a missing competing phase is likelier than usual.", "Spin–orbit coupling, left out unless a result names it, is strong in At. In our r²SCAN tests it raised four astatides' formation energies by 0.2 eV per At atom, lowered KAtF₄'s by as much, and narrowed the astatides' gaps by up to 0.9 eV.", "Without a U, the gap in r²SCAN+rVV10 of a compound with moments on an open d shell can be several times too narrow.", "With spin–orbit coupling a gap in r²SCAN+rVV10 is usually too narrow, so it needn't be nearer the real one than the gap without."], "caution": "Some of these results are doubtful; see the notes after them.", "structure": {"cell": {"a": 6.259, "c": 11.59}, "sites": [["Co", "4a", 0, 0, 0], ["At", "8d", 0.2554, 0.25, 0.125]], "relaxed_in": "r²SCAN+rVV10", "starting_structure": "a guess, made by putting other elements into another crystal's structure, with its cell estimated from like compounds, by learned potentials and a fit to DFT's volumes"}, "values": {"magnetic_order": "antiferromagnetic", "kind_of_order_is_decided_in_this_method": true, "net_moment_μB_per_formula_unit": 0.0, "site_moments_μB": {"Co": [2.38, -2.38]}, "with_spin_orbit": {"sizes_of_spin_moments_μB": {"Co": 2.32}}, "without_it_on_the_same_k_points": {"sizes_of_spin_moments_μB": {"Co": 2.38}}, "list_of_orders": [{"order": "the ground state's order (spins opposed in all of the Co–Co pairs at 4.28 Å and none at 6.27 Å)", "energy_meV_per_magnetic_atom": -58}, {"order": "spins opposed in 3/4 of the Co–Co pairs at 4.28 Å and half at 6.27 Å", "energy_meV_per_magnetic_atom": -46}, {"order": "spins opposed in half of the Co–Co pairs at 4.28 Å and all at 6.27 Å", "energy_meV_per_magnetic_atom": -30}, {"order": "spins opposed in half of the Co–Co pairs at 4.28 Å and none at 6.27 Å", "energy_meV_per_magnetic_atom": -29}, {"order": "parallel spins", "energy_meV_per_magnetic_atom": 0}]}, "ground_state": {"method": "r²SCAN+rVV10", "program": "dft", "energy_above_hull_meV_per_atom": 0}, "notes_on_the_results": {"notes": ["By their coarse meshes of k-points, the list's energies can be several meV off.", "Spins are opposed in all of the Co–Co pairs at 4.26 Å. The spins form alternating (001) layers, 2.9 Å apart.", "This is the lowest state found from seven collinear starts. The list's distances and energies, per Co, are from rougher runs with fewer k-points, on the structure relaxed from parallel spins. With the two compared states relaxed and with the full k-points, this state lies 59 meV per Co below parallel spins. The list leaves out further states, from −20 up."]}}